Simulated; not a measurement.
{"property": "local vibrational modes of a defect", "host": "zinc-blende InP", "formula": "InP", "defect": "P on a site of In paired with Se on a site of P", "symbol": "P_In–Se_P", "charge": "+1", "space_group_of_the_host": "F-43m", "series": ["Local modes of P on a site of In paired with another defect, in zinc-blende InP", "Local modes of P_In–Se_P in zinc-blende InP, by charge", "Local modes of P_In–Se_P(+1) across hosts"], "method": "Every value is calculated by DFT, and not measured, in the plane-wave PAW program VASP 6.6.1, and is in the meta-GGA r²SCAN unless it's under another method's name. The cell has 64 sites, on the lattice of r²SCAN in our DFT code, with a shifted 2×2×2 k-mesh, a cutoff of 500 eV and the PAW files In_d, P_GW and Se_GW. Its charge has a uniform background, and its forces no correction for that. Each run began with a rough one in PBEsol, from neutral atoms, whose mismatch in charge can set off a BRMIX warning there. The form and spin that it starts from were the lowest at this charge in HSE06, in a search of many sites, shapes and spins in our DFT code, on an earlier build, in which this charge is stable for some Fermi levels. That leaves out states whose carrier spreads into the host's bands. Such a search misses a lower form in about 4% of cases. r²SCAN relaxed that start, and moved the light atom (P#1) by ±0.02 Å along three axes. The other force constants began as the perfect supercell's in r²SCAN, with guessed springs for new bonds. Those that a local mode needs were then calculated, by further moves along it, until at least 95% of it lay along calculated moves. That analysis is by our own code. To compare methods, r²SCAN, the screened hybrid HSE06 and the GGAs PBEsol and RPBE were each set to relax the defect in a cell of 64 sites with one k-point, and to move it there along the highest of those modes, up to three (only the highest of a degenerate set), allowing for a small change in their shape. All keep that one lattice. Each method's own would change its values. There is no dispersion term, spin–orbit coupling, temperature or zero-point expansion of the lattice.", "lab_check": "For modes of heavier atoms, r²SCAN passed a check against 45 measured lines in semiconductors, with none in an oxide. It found no mode for one. Its harmonic values of the rest were 2.0% off on average and 9% at worst, and its changes between defects in one host were 8% off, with the right sign in 269 of the 270 that were over 3%. HSE06 was about 2% off, and PBEsol and RPBE 3 to 4% too low. Over both H and heavier atoms, 45 isotope shifts were 4.6% off. Most of the measured lines were read in abstracts, reviews and tables, and no mode in a gap of the host's bands was among them.", "known_error": "No larger cell was tried in this host. In silicon, a cell of this size with this k-mesh mostly gave wavenumbers up to 3% lower than one of 216 sites, and another structure for H beside Pt or Ag. Harder PAW files at 950 eV changed 115 defects' modes by 0.5% on average and 7% at most. Moving every atom changed three defects' by at most 0.2%. A mode near a band's edge can count as local in one cell and not in another, and one can be missed if it's weakly localised, above all in a gap, or if it lies mostly on a displaced neighbour. Under 1,000 cm⁻¹ HSE06's values, which come from its forces, are now and then rough. ", "definitions": "A local mode here lies outside the perfect crystal's phonon bands (over 1% above their top, or in a gap and 2.5% clear of them), and has at least 30% of its kinetic energy on the light atoms and their neighbours. The defect's other atoms may have modes of their own, which are given apart, and only where they were calculated and lie over 2% above the bands. The point group is that of the atoms within about 3 Å of the defect, to 0.05 Å. Modes that it makes degenerate are given as one, at their mean, since the cell's shape and its k-points can split them, and can lower the point group too. Wavenumbers are harmonic unless they're called anharmonic, and are for each element's commonest isotope. Whether a mode shows in infrared absorption or Raman scattering isn't calculated. A light atom's force constants and own wavenumbers are with every other atom held, along its three principal axes, and aren't lines of a spectrum. Its quartiles are those of the wavenumbers among which its kinetic energy along that axis is shared once all atoms move. Inside the host's bands these are rough, since they rest mostly on the perfect crystal's force constants, and are no sharp lines. A small v is a vacancy.", "structure_in_r²SCAN": {"shape": "One P lies on a 4-fold site of In, with 3 P at 2.27 Å. One Se lies 0.37 Å from a 4-fold site of P, with 3 In at 2.61 Å and 1 P at 3.12 Å. Those two atoms are 3.12 Å apart.", "point_group": "C3v", "atoms_Å": {"P#1": "0.000 0.000 0.000", "P#2": "1.308 1.309 1.307", "P#3": "-1.308 1.308 -1.308", "P#4": "1.308 -1.306 -1.309", "Se#5": "-1.806 -1.801 1.801", "P#6": "-4.484 1.342 -4.289", "P#7": "-7.526 1.343 -7.331", "P#8": "4.288 -4.482 -1.343", "P#9": "-10.473 4.290 -7.331"}, "largest_force_left_eV/Å": 0.008}, "electrons_in_r²SCAN": {"net_spin_μB": 0, "least_gap_within_one_spin_at_the_k_point_eV": 1.0, "energies_of_other_net_spins_above_it_unrelaxed_with_64_sites_and_one_k_point_eV": {"2 μB": 1.33}}, "top_of_the_host's_phonon_bands_in_r²SCAN": "341 cm⁻¹, from the force constants of a perfect cell of 216 sites. Those lack the long-range field of the longest longitudinal optical waves, which may lie higher, or in a gap. Without that field a gap among the optical bands can also close, and a mode in it then isn't listed.", "local_modes": [{"r²SCAN_wavenumber_cm⁻¹": 389, "degeneracy": 2, "split_in_this_cell_into_cm⁻¹": [389, 389], "lies": "14% above the host's phonon bands", "shares_of_its_kinetic_energy": {"P#1": 0.46, "P#3": 0.17, "P#4": 0.17, "P#2": 0.17}, "by_method_with_64_sites_and_one_k_point_cm⁻¹": {"r²SCAN": 387, "HSE06": 403, "PBEsol": 375, "RPBE": 387}, "methods'_range_as_%_of_their_mean": 7.4}, {"r²SCAN_wavenumber_cm⁻¹": 359, "degeneracy": 1, "lies": "5% above the host's phonon bands, but so near them that the longest longitudinal optical waves, which the cell lacks, may reach it", "shares_of_its_kinetic_energy": {"P#1": 0.23, "P#2": 0.21, "P#4": 0.19, "P#3": 0.18}, "moves_for_a_longest_of_1": {"P#1": "-0.61 -0.57 0.55", "P#2": "0.60 0.61 -0.43", "P#3": "0.42 0.56 -0.58", "P#4": "0.58 0.41 -0.60", "P#6": "0.05 0.08 0.05", "P#7": "-0.07 0.08 -0.04", "P#8": "-0.05 0.03 -0.08", "P#9": "0.08 -0.07 -0.04"}, "changes_of_bonds_with_those_moves": {"P#1–P#3": 0.71, "P#1–P#4": 0.79, "P#1–P#2": 0.82}, "direction_of_P#1's_move": "3° from a ⟨111⟩ direction", "by_method_with_64_sites_and_one_k_point_cm⁻¹": {"r²SCAN": 362, "HSE06": 370, "PBEsol": 354, "RPBE": 362}, "methods'_range_as_%_of_their_mean": 4.4}, {"r²SCAN_wavenumber_cm⁻¹": 282, "degeneracy": 2, "split_in_this_cell_into_cm⁻¹": [282, 282], "lies": "in the gap between the host's phonon bands, from 179 to 295 cm⁻¹", "motion": "It's mostly a motion of other atoms, with under a tenth of its kinetic energy on P#1.", "shares_of_its_kinetic_energy": {"P#3": 0.2, "P#2": 0.18, "P#4": 0.18, "P#8": 0.06, "P#7": 0.04, "P#6": 0.04, "P#9": 0.03}, "by_method_with_64_sites_and_one_k_point_cm⁻¹": {"r²SCAN": 280, "HSE06": 285, "PBEsol": 273, "RPBE": 278}, "methods'_range_as_%_of_their_mean": 4.1}, {"r²SCAN_wavenumber_cm⁻¹": 266, "degeneracy": 1, "lies": "in the gap between the host's phonon bands, from 179 to 295 cm⁻¹", "motion": "It's mostly a motion of other atoms, with under a tenth of its kinetic energy on P#1.", "shares_of_its_kinetic_energy": {"P#2": 0.3, "P#4": 0.3, "P#3": 0.28}, "moves_for_a_longest_of_1": {"P#2": "0.74 -0.67 -0.05", "P#3": "-0.08 0.66 0.70", "P#4": "-0.71 -0.03 -0.70", "P#6": "-0.07 0.08 -0.12", "P#7": "-0.15 -0.08 -0.08", "P#8": "0.12 -0.08 -0.08", "P#9": "0.07 0.12 0.06"}}, {"r²SCAN_wavenumber_cm⁻¹": 221, "degeneracy": 1, "lies": "in the gap between the host's phonon bands, from 179 to 295 cm⁻¹", "shares_of_its_kinetic_energy": {"P#1": 0.61, "P#4": 0.07, "P#3": 0.07, "P#2": 0.06, "Se#5": 0.04}, "moves_for_a_longest_of_1": {"P#1": "-0.56 -0.57 0.60", "P#2": "-0.22 -0.22 0.06", "P#3": "-0.05 -0.24 0.23", "P#4": "-0.24 -0.06 0.23", "Se#5": "0.10 0.10 -0.08"}, "changes_of_bonds_with_those_moves": {"P#1–P#3": 0.11, "P#1–P#4": 0.11}, "direction_of_P#1's_move": "1° from a ⟨111⟩ direction"}], "light_atoms_in_r²SCAN": [{"atom": "P#1", "neighbours_Å": {"P#3": 2.265, "P#4": 2.265, "P#2": 2.265}, "principal_axes": [{"axis": "0.57 0.23 0.79", "force_constant_eV/Å²": 9.99, "own_wavenumber_cm⁻¹": 296, "quartiles_cm⁻¹": [170, 300, 390]}, {"axis": "0.59 -0.78 -0.20", "force_constant_eV/Å²": 9.99, "own_wavenumber_cm⁻¹": 296, "quartiles_cm⁻¹": [170, 310, 390]}, {"axis": "0.57 0.58 -0.58", "force_constant_eV/Å²": 7.56, "own_wavenumber_cm⁻¹": 258, "quartiles_cm⁻¹": [220, 220, 320]}]}], "bonds_by_method_with_64_sites_and_one_k_point_Å": {"mean from P#1 to P#3, P#4 and P#2": {"r²SCAN": 2.269, "HSE06": 2.265, "PBEsol": 2.282, "RPBE": 2.272}}, "host_crystal": {"primitive_cell_Å": ["2.9534 -2.9534 0.0000", "-2.9534 0.0000 -2.9533", "2.9534 2.9534 0.0000"], "supercell_matrices": {"64 sites": [[-2, -4, -2], [-2, 0, 2], [-2, 0, -2]]}}, "run_times": ["r²SCAN relaxation, force constants and local modes, in VASP, in the small cell, on a 2×2×2 k-mesh (64 atoms): 10,511 s on 32 vCPUs (Intel Xeon).", "r²SCAN relaxation and displacements, in VASP, in the small cell (64 atoms): 1,971 s on 16 vCPUs (Intel Xeon).", "HSE06 relaxation and displacements, in VASP, in the small cell (64 atoms): 3,332 s on 32 vCPUs (Intel Xeon).", "PBEsol relaxation and displacements, in VASP, in the small cell (64 atoms): 756 s on 16 vCPUs (AMD EPYC).", "RPBE relaxation and displacements, in VASP, in the small cell (64 atoms): 1,107 s on 16 vCPUs (AMD EPYC).", "r²SCAN single point at another spin, in VASP, in the small cell (64 atoms): 229 s on 16 vCPUs (AMD EPYC)."]}